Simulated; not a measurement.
{"subject": "Diffusion of the Si vacancy along the (114)[1-10] symmetric tilt boundary of WSi2 (C11b)", "series": ["Vacancies, alone or with a guest, diffusing along the (114)[1-10] symmetric tilt boundary of WSi2 (C11b), in which the moving element changes", "Diffusion of the Si vacancy along grain boundaries of WSi2 (C11b), in which the boundary changes"], "method": "Plane-wave PAW r²SCAN, at a cutoff of 330 eV, with no spin–orbit coupling, zero-point energy, tunnelling or entropy. The periodic cell has 144 sites and one defect, 9.1 Å from its images. Its size is fixed, as are the atoms at its second boundary, 12.0 Å away. The perfect crystal's cell has 81 sites, and meshes that are about as dense. The perfect crystal's lowest form was also relaxed in r²SCAN in a cell of 432 sites. That changes its lowest energy by -0.47 eV in r²SCAN, -0.40 eV in PBEsol and -0.39 eV in RPBE, and the segregation energies count from there. The perfect crystal's barriers are still the smaller cell's. A learned potential proposed the defect's forms and the hops between them, some of several atoms at once, within about 4.5 Å of the boundary. An optimiser of ours then relaxed on r²SCAN's forces the forms that might be lowest, and the forms and saddles of the lowest routes, aiming at 0.03 eV/Å, on 4 k-points and with a Gaussian smearing of 0.25 eV. Those runs had no spin. Each relaxed hop was traced from end to end, in steps that move no atom by more than about 1 Å, so a short one may have no points but its ends and its top. No frequencies were calculated. Each energy is a single point on 29 k-points, with a search for lower electronic states, extrapolated from a smearing of 0.15 eV. There the program solves a few k-points and interpolates to the rest, and the search's trials take a coarser mesh. The other methods are such single points on r²SCAN's deciding structures, on 29 k-points, scaled to their own volume of WSi2: PBEsol (330 eV, lengths × 0.9988) and RPBE (330 eV, lengths × 1.011). Lengths, charges and moments are r²SCAN's. A route is a chain of hops that carries the defect on without end, at least partly along the named direction, and its migration barrier is its highest point over that defect's lowest form. Either element could hop into the vacancy, making antisites near it (up to three in the search's starts), so the defect is any such group that lacks one Si atom, and it travels whole. Routes that need a second vacancy are left out. The clean boundary has the crystal's composition, and a strongly bound defect may mean that a real one doesn't. Each migration barrier counts from the lowest state in its own cell, so where the boundary binds the mover it can have a higher one than the crystal and still carry more.", "known_errors": "In random cases without a gap, a second search, twice as hard and on another potential, changed the easiest direction's value by 0.03 eV on average (2% of the mean value), and by over 0.1 eV in 4 of 32, and the other direction's by 0.02 eV on average (1% of the mean value), and by over 0.1 eV in 3 of 32. In tests, mostly of metals' grain boundaries, a new search in a cell of about twice the area changed the easiest direction's value by 0.15 eV on average (8% of the mean value), and by over 0.1 eV in 7 of 12, and the other direction's by 0.13 eV on average (6% of the mean value), and by over 0.1 eV in 3 of 11. One ordered boundary or interface at 0 K isn't a real one, which is more disordered and has many routes. In MoSi2 and WSi2 a defect's energy can converge slowly with the cell's size. So a weak binding's sign may differ at a lower coverage. ", "lab_check": "Too few measurements could be compared to pass or fail our migration barriers in conducting compounds. The mean error of r²SCAN was 1.56 eV for 3 loosely measured activation energies of guests in films of TiN (205% of their size, with all of ours too high). Such measurements disagree widely, and a film may have open gaps between its grains.", "clean_boundary": {"method": "r²SCAN", "crystal": "C11b", "disorientation_deg": 81.48, "energy_J_m2": 2.038, "excess_volume_A": 0.17, "work_of_separation_J_m2": 3.56, "roomiest_hole_radius_A": 2.04, "roomiest_hole_radius_in_the_bulk_A": 1.74, "repeat_in_coincidence_cells": 1, "found_by": "A search of 1,028 trials on interatomic potentials, ranked by the learned PET-MAD, varied the grains' slide, the boundary's number of atoms and its repeat, at the crystal's composition. r²SCAN relaxed the lowest candidates, and this is the lowest of those that ended soundly, or the simplest that ties with it. Another form lies within 3% of its energy."}, "in_the_perfect_crystal": [{"defect": "the Si vacancy", "searched": {"PET-MAD": {"starts": 284, "forms": 251, "paths": 24}, "r²SCAN": {"forms": 8, "paths": 1}}, "forms": [{"form": "A", "emptiest_Si_site_before_it_was_emptied": {"neighbours_A": {"Si": [2.58, 2.63, 2.63, 2.63, 2.63, 3.21, 3.21, 3.21, 3.21], "W": [2.61, 2.61, 2.61, 2.61, 2.61]}, "next_atom_beyond_those_A": 4.12, "Voronoi_volume_A3": 13.4}, "nearest_atom_to_that_site_now_A": 2.44, "over_the_lowest_form_eV": {"r²SCAN": 0.0}}, {"form": "B", "antisites": ["W on Si, 2.6 Å from the empty site"], "element_of_the_empty_site": "W", "emptiest_W_site_before_it_was_emptied": {"neighbours_A": {"Si": [2.61, 2.61, 2.61, 2.61, 2.61, 2.61, 2.61, 2.61, 2.61, 2.61], "W": [3.21, 3.21, 3.21, 3.21]}, "next_atom_beyond_those_A": 4.14, "Voronoi_volume_A3": 13.4}, "nearest_atom_to_that_site_now_A": 2.03, "over_the_lowest_form_eV": {"r²SCAN": 3.32}}, {"form": "C", "antisites": ["Si on W, 2.6 Å from the empty site"], "atoms_between_sites": ["W"], "element_of_the_empty_site": "Si", "emptiest_Si_site_before_it_was_emptied": {"neighbours_A": {"Si": [2.58, 2.63, 2.63, 2.63, 2.63, 3.21, 3.21, 3.21, 3.21], "W": [2.61, 2.61, 2.61, 2.61, 2.61]}, "next_atom_beyond_those_A": 4.12, "Voronoi_volume_A3": 13.4}, "nearest_atom_to_that_site_now_A": 1.93, "host_atoms_well_off_their_sites": 1, "over_the_lowest_form_eV": {"r²SCAN": 3.85}}, {"form": "D", "antisites": ["Si on W, 2.6 Å from the empty site"], "atoms_between_sites": ["W"], "element_of_the_empty_site": "Si", "emptiest_Si_site_before_it_was_emptied": {"neighbours_A": {"Si": [2.58, 2.63, 2.63, 2.63, 2.63, 3.21, 3.21, 3.21, 3.21], "W": [2.61, 2.61, 2.61, 2.61, 2.61]}, "next_atom_beyond_those_A": 4.12, "Voronoi_volume_A3": 13.4}, "nearest_atom_to_that_site_now_A": 1.94, "over_the_lowest_form_eV": {"r²SCAN": 4.35}}, {"form": "E", "antisites": ["Si on W, 2.6 Å from the empty site"], "atoms_between_sites": ["W"], "element_of_the_empty_site": "Si", "emptiest_Si_site_before_it_was_emptied": {"neighbours_A": {"Si": [2.58, 2.63, 2.63, 2.63, 2.63, 3.21, 3.21, 3.21, 3.21], "W": [2.61, 2.61, 2.61, 2.61, 2.61]}, "next_atom_beyond_those_A": 4.12, "Voronoi_volume_A3": 13.4}, "nearest_atom_to_that_site_now_A": 2.13, "over_the_lowest_form_eV": {"r²SCAN": 4.54}}, {"form": "F", "antisites": ["Si on W, 2.6 Å from the empty site"], "atoms_between_sites": ["W"], "element_of_the_empty_site": "Si", "emptiest_Si_site_before_it_was_emptied": {"neighbours_A": {"Si": [2.58, 2.63, 2.63, 2.63, 2.63, 3.21, 3.21, 3.21, 3.21], "W": [2.61, 2.61, 2.61, 2.61, 2.61]}, "next_atom_beyond_those_A": 4.12, "Voronoi_volume_A3": 13.4}, "nearest_atom_to_that_site_now_A": 1.81, "host_atoms_well_off_their_sites": 1, "over_the_lowest_form_eV": {"r²SCAN": 4.54}}, {"form": "G", "antisites": ["Si on W, 2.6 Å from the empty site", "W on Si, 3.2 Å from the empty site"], "element_of_the_empty_site": "Si", "emptiest_Si_site_before_it_was_emptied": {"neighbours_A": {"Si": [2.58, 2.63, 2.63, 2.63, 2.63, 3.21, 3.21, 3.21, 3.21], "W": [2.61, 2.61, 2.61, 2.61, 2.61]}, "next_atom_beyond_those_A": 4.12, "Voronoi_volume_A3": 13.4}, "nearest_atom_to_that_site_now_A": 2.45, "over_the_lowest_form_eV": {"r²SCAN": 4.71}}], "main_hops": [{"hop": 1, "between_forms": ["A", "A"], "atoms_that_move_A": [["Si", 2.33]], "Si_at_the_top": {"neighbours_A": {"W": [2.36, 2.36], "Si": [2.54, 2.54, 2.66, 2.66]}, "next_atom_beyond_those_A": 3.16, "Voronoi_volume_A3": 16.4, "Bader_charge_e": 0.13}, "top_over_its_two_ends_eV": {"r²SCAN": [0.68, 0.68]}, "top_over_the_lowest_form_eV": {"r²SCAN": 0.68}}], "lowest_route_in_any_direction": {"hops_in_a_repeat": 2, "repeat_A": 3.21, "highest_hop": 1, "migration_barrier_eV": {"r²SCAN": 0.68, "PBEsol": 0.67, "RPBE": 0.62}}}], "at_the_boundary": [{"defect": "the Si vacancy", "searched": {"PET-MAD": {"starts": 797, "forms": 268, "paths": 185}, "r²SCAN": {"forms": 10, "paths": 8, "further_tops_looked_at": 12}}, "forms": [{"form": "A", "emptiest_Si_site_before_it_was_emptied": {"height_A": 0.21, "neighbours_A": {"Si": [2.33, 2.33, 2.53, 2.56, 2.79, 3.0], "W": [2.45, 2.55, 2.67, 2.94]}, "next_atom_beyond_those_A": 3.39, "Voronoi_volume_A3": 13.5}, "nearest_atom_to_that_site_now_A": 1.66, "host_atoms_well_off_their_sites": 2, "over_the_lowest_form_eV": {"r²SCAN": 0.0}}, {"form": "B", "emptiest_Si_site_before_it_was_emptied": {"height_A": 0.21, "neighbours_A": {"Si": [2.33, 2.33, 2.53, 2.56, 2.79, 3.0], "W": [2.45, 2.55, 2.67, 2.94]}, "next_atom_beyond_those_A": 3.39, "Voronoi_volume_A3": 13.5}, "nearest_atom_to_that_site_now_A": 1.51, "host_atoms_well_off_their_sites": 1, "over_the_lowest_form_eV": {"r²SCAN": 0.06}}, {"form": "C", "emptiest_Si_site_before_it_was_emptied": {"height_A": 0.21, "neighbours_A": {"Si": [2.33, 2.33, 2.53, 2.56, 2.79, 3.0], "W": [2.45, 2.55, 2.67, 2.94]}, "next_atom_beyond_those_A": 3.39, "Voronoi_volume_A3": 13.5}, "nearest_atom_to_that_site_now_A": 2.03, "over_the_lowest_form_eV": {"r²SCAN": 0.08}}, {"form": "D", "emptiest_Si_site_before_it_was_emptied": {"height_A": 0.21, "neighbours_A": {"Si": [2.33, 2.33, 2.53, 2.56, 2.79, 3.0], "W": [2.45, 2.55, 2.67, 2.94]}, "next_atom_beyond_those_A": 3.39, "Voronoi_volume_A3": 13.5}, "nearest_atom_to_that_site_now_A": 1.61, "host_atoms_well_off_their_sites": 4, "over_the_lowest_form_eV": {"r²SCAN": 0.15}}, {"form": "E", "emptiest_Si_site_before_it_was_emptied": {"height_A": 0.65, "neighbours_A": {"Si": [2.38, 2.39, 2.52, 2.53, 2.79, 2.94], "W": [2.49, 2.53, 2.62, 2.76]}, "next_atom_beyond_those_A": 3.34, "Voronoi_volume_A3": 13.3}, "nearest_atom_to_that_site_now_A": 1.96, "over_the_lowest_form_eV": {"r²SCAN": 0.37}}, {"form": "F", "emptiest_Si_site_before_it_was_emptied": {"height_A": 1.59, "neighbours_A": {"Si": [2.33, 2.38, 2.54, 2.66, 2.94], "W": [2.55, 2.56, 2.59, 2.62, 2.71]}, "next_atom_beyond_those_A": 3.19, "Voronoi_volume_A3": 13.1}, "nearest_atom_to_that_site_now_A": 1.89, "over_the_lowest_form_eV": {"r²SCAN": 0.7}}, {"form": "G", "emptiest_Si_site_before_it_was_emptied": {"height_A": 1.71, "neighbours_A": {"Si": [2.39, 2.54, 2.58, 2.62, 2.79, 2.79], "W": [2.53, 2.55, 2.56, 2.76]}, "next_atom_beyond_those_A": 3.08, "Voronoi_volume_A3": 13.4}, "nearest_atom_to_that_site_now_A": 1.7, "host_atoms_well_off_their_sites": 1, "over_the_lowest_form_eV": {"r²SCAN": 0.79}}, {"form": "H", "emptiest_Si_site_before_it_was_emptied": {"height_A": 4.1, "neighbours_A": {"Si": [2.54, 2.59, 2.59, 2.63, 2.63, 3.19, 3.19, 3.2, 3.27], "W": [2.58, 2.61, 2.61, 2.61, 2.64]}, "next_atom_beyond_those_A": 4.07, "Voronoi_volume_A3": 13.3}, "nearest_atom_to_that_site_now_A": 2.12, "over_the_lowest_form_eV": {"r²SCAN": 1.67}}, {"form": "I", "emptiest_Si_site_before_it_was_emptied": {"height_A": 3.08, "neighbours_A": {"Si": [2.55, 2.63, 2.63, 2.63, 2.63, 3.08, 3.19, 3.2, 3.21], "W": [2.57, 2.61, 2.62, 2.65, 2.65]}, "next_atom_beyond_those_A": 4.09, "Voronoi_volume_A3": 13.4}, "nearest_atom_to_that_site_now_A": 2.32, "over_the_lowest_form_eV": {"r²SCAN": 1.76}}], "main_hops": [{"hop": 1, "between_forms": ["A", "C"], "atoms_that_move_A": [["Si", 1.56], ["Si", 1.05]], "Si_at_the_top": {"height_A": 0.56, "neighbours_A": {"Si": [2.31, 2.34], "W": [2.4, 2.42, 2.46]}, "next_atom_beyond_those_A": 2.75, "Voronoi_volume_A3": 13.7, "Bader_charge_e": -0.16}, "top_over_its_two_ends_eV": {"r²SCAN": [0.33, 0.25]}, "top_over_the_lowest_form_eV": {"r²SCAN": 0.33}}, {"hop": 2, "between_forms": ["C", "A"], "atoms_that_move_A": [["Si", 1.48], ["Si", 1.41]], "Si_at_the_top": {"height_A": 0.77, "neighbours_A": {"Si": [2.37, 2.38, 2.48, 2.51, 2.83], "W": [2.47, 2.52, 2.66, 3.06]}, "next_atom_beyond_those_A": 3.48, "Voronoi_volume_A3": 14.2, "Bader_charge_e": -0.05}, "top_over_its_two_ends_eV": {"r²SCAN": [0.37, 0.46]}, "top_over_the_lowest_form_eV": {"r²SCAN": 0.46}}, {"hop": 3, "between_forms": ["G", "E"], "atoms_that_move_A": [["Si", 1.44]], "Si_at_the_top": {"height_A": 0.62, "neighbours_A": {"W": [2.41, 2.49, 2.6, 2.8], "Si": [2.42, 2.77]}, "next_atom_beyond_those_A": 3.09, "Voronoi_volume_A3": 16.4, "Bader_charge_e": -0.16}, "top_over_its_two_ends_eV": {"r²SCAN": [0.07, 0.49]}, "top_over_the_lowest_form_eV": {"r²SCAN": 0.86}}, {"hop": 4, "between_forms": ["G", "H"], "atoms_that_move_A": [["Si", 1.94]], "Si_at_the_top": {"height_A": 2.67, "neighbours_A": {"W": [2.38, 2.39], "Si": [2.4, 2.49]}, "next_atom_beyond_those_A": 2.76, "Voronoi_volume_A3": 15.9, "Bader_charge_e": 0.05}, "top_over_its_two_ends_eV": {"r²SCAN": [0.96, 0.07]}, "top_over_the_lowest_form_eV": {"r²SCAN": 1.74}}, {"hop": 5, "between_forms": ["B", "I"], "atoms_that_move_A": [["Si", 2.2], ["Si", 1.43]], "Si_at_the_top": {"height_A": 1.53, "neighbours_A": {"Si": [2.29], "W": [2.43, 2.48, 2.53, 2.54]}, "next_atom_beyond_those_A": 2.92, "Voronoi_volume_A3": 16.2, "Bader_charge_e": -0.1}, "top_over_its_two_ends_eV": {"r²SCAN": [1.94, 0.24]}, "top_over_the_lowest_form_eV": {"r²SCAN": 2.01}}, {"hop": 6, "between_forms": ["H", "I"], "atoms_that_move_A": [["Si", 2.37]], "Si_at_the_top": {"height_A": 3.89, "neighbours_A": {"W": [2.38, 2.41, 2.8], "Si": [2.38, 2.46, 2.63, 2.82]}, "next_atom_beyond_those_A": 3.15, "Voronoi_volume_A3": 16.0, "Bader_charge_e": 0.07}, "top_over_its_two_ends_eV": {"r²SCAN": [0.57, 0.47]}, "top_over_the_lowest_form_eV": {"r²SCAN": 2.24}}], "lowest_route_along_[1-10]": {"hops_in_a_repeat": 2, "repeat_A": {"[1-10]": 4.54, "[22-1]": 0.0}, "highest_hop": 2, "migration_barrier_eV": {"r²SCAN": 0.46, "PBEsol": 0.41, "RPBE": 0.4}}, "lowest_route_along_[22-1]": {"hops_in_a_repeat": 6, "repeat_A": {"[1-10]": 2.27, "[22-1]": 5.99}, "highest_hop": 6, "migration_barrier_eV": {"r²SCAN": 2.24, "PBEsol": 2.29, "RPBE": 2.1}}}], "result": {"in the perfect crystal": {"migration_barrier_eV": {"r²SCAN": 0.68, "PBEsol": 0.67, "RPBE": 0.62}}, "along [1-10]": {"migration_barrier_eV": {"r²SCAN": 0.46, "PBEsol": 0.41, "RPBE": 0.4}}, "along [22-1]": {"migration_barrier_eV": {"r²SCAN": 2.24, "PBEsol": 2.29, "RPBE": 2.1}}, "segregation_energy_eV_negative_if_bound": {"r²SCAN": -1.68, "PBEsol": -1.7, "RPBE": -1.5}, "easiest_top_over_the_lowest_state_in_the_perfect_crystal_eV": {"r²SCAN": -1.23, "PBEsol": -1.29, "RPBE": -1.1}, "easiest_direction_less_the_perfect_crystal_eV": {"r²SCAN": -0.23, "PBEsol": -0.26, "RPBE": -0.23}, "agreement": "The methods agree on the sign. In r²SCAN, PBEsol and RPBE the migration barrier is lower along the boundary. They span 0.03 eV, or 12% of the largest.", "with_the_segregation_energy_counted": {"about": "That difference plus the segregation energy is the change in the activation energy of the flux that this defect carries, while it's dilute and in equilibrium with the perfect crystal. A strongly bound one soon fills its sites, and then gains less. Another defect may carry more.", "easiest_direction_less_the_perfect_crystal_eV": {"r²SCAN": -1.91, "PBEsol": -1.97, "RPBE": -1.72}, "agreement": "The methods agree on the sign. In r²SCAN, PBEsol and RPBE that flux has a lower activation energy along the boundary. They span 0.25 eV, or 13% of the largest."}, "log10_rates": {"about": "The common logarithm of (kT/h) exp(−E/kT), per second, with that migration barrier as E. The prefactor is assumed, and entropies and correlation are left out, so it may be off by a few powers of ten. It's for a defect that is already there.", "at_100_C": {"easiest direction": {"r²SCAN": 6.7, "PBEsol": 7.4, "RPBE": 7.5, "spread": 0.8}, "perfect crystal": {"r²SCAN": 3.7, "PBEsol": 3.8, "RPBE": 4.5, "spread": 0.8}}, "at_400_C": {"easiest direction": {"r²SCAN": 9.7, "PBEsol": 10.1, "RPBE": 10.2, "spread": 0.5}, "perfect crystal": {"r²SCAN": 8.1, "PBEsol": 8.1, "RPBE": 8.5, "spread": 0.4}}}}, "structures": {"of": "the Si vacancy, at the boundary, relaxed in r²SCAN", "cell_A": [[6.8128, -5.9878, 0.0], [6.8128, 5.9878, 0.0], [0.0, 0.0, 24.0096]], "boundary_at_z_A": 12.0, "symbols": "W W W W W W Si Si Si Si Si Si Si Si Si Si Si Si Si Si Si Si Si Si W W W W W W W W W W W W W W W W W W W W W W W W W W W W W W W W W W W W W W W W W W Si Si Si Si Si Si Si Si Si Si Si Si Si Si Si Si Si Si Si Si Si Si Si Si Si Si Si Si Si Si Si Si Si Si Si Si Si Si Si Si Si Si Si Si Si Si Si Si Si Si Si Si Si Si Si Si Si Si Si Si Si Si Si Si Si Si Si Si Si Si Si Si Si Si Si Si Si", "lowest_form_A": [[0.14, 4.98, 0.59], [4.12, 0.9, 22.95], [4.68, 4.98, 0.59], [8.66, 0.9, 22.95], [9.22, 4.98, 0.59], [13.2, 0.9, 22.95], [0.85, 2.56, 0.21], [2.73, 1.5, 1.09], [2.54, 4.21, 1.71], [1.9, 0.11, 22.13], [-0.33, 3.46, 22.42], [2.28, 4.47, 23.36], [5.39, 2.56, 0.21], [7.27, 1.5, 1.09], [7.08, 4.21, 1.71], [6.44, 0.11, 22.13], [4.22, 3.46, 22.42], [6.82, 4.47, 23.36], [9.93, 2.56, 0.21], [11.82, 1.5, 1.09], [11.62, 4.21, 1.71], [10.98, 0.11, 22.13], [8.76, 3.46, 22.42], [11.36, 4.47, 23.36], [0.38, 0.76, 2.12], [2.58, 2.48, 3.58], [0.31, 4.2, 5.07], [-1.97, 5.93, 6.54], [2.55, 1.66, 8.06], [0.24, 3.38, 9.52], [-1.94, 5.12, 10.97], [2.24, 0.89, 12.57], [1.99, 5.25, 14.1], [-0.28, 3.46, 15.58], [1.98, 1.77, 17.04], [4.23, 0.06, 18.54], [-0.32, 4.34, 20.03], [1.98, 2.63, 21.5], [4.92, 0.76, 2.12], [7.12, 2.48, 3.58], [4.85, 4.2, 5.07], [2.56, 5.93, 6.55], [7.1, 1.66, 8.02], [4.8, 3.38, 9.52], [2.54, 5.19, 11.02], [-0.03, 6.93, 12.52], [6.5, 5.18, 14.1], [4.28, 3.48, 15.57], [6.52, 1.77, 17.04], [8.78, 0.06, 18.53], [4.22, 4.34, 20.03], [6.52, 2.63, 21.5], [9.46, 0.75, 2.12], [11.66, 2.48, 3.58], [9.39, 4.2, 5.06], [7.1, 5.93, 6.54], [11.65, 1.66, 8.06], [9.34, 3.37, 9.43], [7.18, 5.12, 10.99], [11.3, 0.97, 12.61], [11.02, 5.22, 14.14], [8.8, 3.48, 15.58], [11.05, 1.77, 17.08], [13.32, 0.06, 18.53], [8.76, 4.34, 20.03], [11.06, 2.63, 21.5], [0.28, 3.31, 2.6], [0.33, 5.9, 3.08], [2.59, 5.06, 4.11], [0.3, 1.63, 4.56], [2.57, 0.79, 5.59], [2.57, 3.36, 6.07], [0.29, 2.51, 7.07], [0.29, 5.09, 7.54], [2.54, 4.24, 8.59], [0.28, 0.8, 9.0], [0.24, 5.94, 10.03], [2.46, 2.64, 10.62], [0.15, 1.63, 11.35], [0.43, 4.41, 12.1], [-0.04, 1.68, 13.7], [2.04, 2.72, 14.48], [1.98, 0.04, 15.07], [-0.29, 0.9, 16.1], [1.98, 4.34, 16.52], [-0.29, 5.2, 17.54], [-0.3, 2.64, 18.02], [1.96, 3.48, 19.05], [1.96, 0.91, 19.53], [-0.31, 1.75, 20.51], [1.92, 5.21, 20.98], [4.82, 3.32, 2.6], [4.87, 5.9, 3.09], [7.13, 5.07, 4.11], [4.84, 1.63, 4.56], [7.11, 0.78, 5.57], [7.11, 3.36, 6.05], [4.83, 2.53, 7.08], [4.82, 5.09, 7.57], [7.08, 4.25, 8.54], [4.82, 0.81, 8.99], [4.83, 5.91, 10.15], [7.14, 2.54, 10.41], [4.52, 1.57, 11.37], [6.0, 3.37, 12.26], [4.1, 4.45, 13.04], [4.34, 1.72, 13.73], [6.6, 2.62, 14.59], [6.53, 0.01, 14.99], [4.26, 0.9, 16.1], [6.52, 4.34, 16.55], [4.24, 5.2, 17.56], [4.24, 2.63, 18.03], [6.5, 3.47, 19.06], [6.5, 0.9, 19.53], [4.23, 1.75, 20.52], [6.47, 5.21, 20.98], [9.36, 3.31, 2.6], [9.41, 5.9, 3.08], [11.67, 5.07, 4.11], [9.39, 1.63, 4.56], [11.65, 0.78, 5.59], [11.65, 3.36, 6.06], [9.37, 2.52, 7.06], [9.37, 5.1, 7.53], [11.62, 4.24, 8.53], [9.38, 0.8, 9.0], [9.39, 5.89, 10.07], [11.5, 2.59, 10.52], [9.23, 1.74, 11.38], [12.06, 3.41, 12.8], [8.84, 4.4, 12.97], [8.9, 1.8, 13.66], [11.02, 2.6, 14.7], [11.09, 0.04, 15.08], [8.78, 0.9, 16.09], [11.08, 4.35, 16.55], [8.78, 5.2, 17.56], [8.78, 2.63, 18.04], [11.04, 3.48, 19.06], [11.04, 0.9, 19.55], [8.77, 1.75, 20.52], [11.01, 5.21, 20.98]], "top_of_the_easiest_route_A": [[0.14, 4.98, 0.59], [4.12, 0.9, 22.95], [4.68, 4.98, 0.59], [8.66, 0.9, 22.95], [9.22, 4.98, 0.59], [13.2, 0.9, 22.95], [0.85, 2.56, 0.21], [2.73, 1.5, 1.09], [2.54, 4.21, 1.71], [1.9, 0.11, 22.13], [-0.33, 3.46, 22.42], [2.28, 4.47, 23.36], [5.39, 2.56, 0.21], [7.27, 1.5, 1.09], [7.08, 4.21, 1.71], [6.44, 0.11, 22.13], [4.22, 3.46, 22.42], [6.82, 4.47, 23.36], [9.93, 2.56, 0.21], [11.82, 1.5, 1.09], [11.62, 4.21, 1.71], [10.98, 0.11, 22.13], [8.76, 3.46, 22.42], [11.36, 4.47, 23.36], [0.37, 0.75, 2.12], [2.57, 2.47, 3.58], [0.29, 4.19, 5.06], [-2.0, 5.92, 6.54], [2.54, 1.65, 8.06], [0.23, 3.35, 9.43], [-1.91, 5.1, 10.99], [2.24, 1.0, 12.61], [1.97, 5.23, 14.12], [-0.26, 3.5, 15.56], [1.99, 1.78, 17.07], [4.25, 0.06, 18.53], [-0.32, 4.35, 20.03], [1.98, 2.64, 21.5], [4.91, 0.75, 2.12], [7.11, 2.48, 3.58], [4.84, 4.2, 5.07], [2.55, 5.92, 6.54], [7.07, 1.66, 8.05], [4.76, 3.37, 9.52], [2.47, 5.14, 10.97], [6.76, 0.95, 12.56], [6.58, 5.27, 14.12], [4.29, 3.47, 15.6], [6.54, 1.78, 17.05], [8.79, 0.06, 18.53], [4.23, 4.34, 20.03], [6.52, 2.64, 21.5], [9.45, 0.75, 2.12], [11.65, 2.47, 3.57], [9.38, 4.2, 5.07], [7.09, 5.92, 6.55], [11.61, 1.64, 8.03], [9.32, 3.37, 9.51], [7.08, 5.17, 11.02], [11.3, 0.93, 12.54], [11.07, 5.19, 14.11], [8.83, 3.49, 15.57], [11.08, 1.78, 17.05], [13.33, 0.07, 18.53], [8.77, 4.34, 20.03], [11.06, 2.64, 21.5], [0.27, 3.31, 2.6], [0.32, 5.9, 3.08], [2.57, 5.06, 4.11], [0.29, 1.62, 4.56], [2.55, 0.78, 5.59], [2.55, 3.35, 6.06], [0.27, 2.5, 7.06], [0.26, 5.08, 7.53], [2.51, 4.23, 8.54], [0.26, 0.79, 9.0], [0.26, 5.88, 10.04], [2.39, 2.61, 10.54], [0.11, 1.69, 11.37], [-0.22, 4.45, 12.94], [-0.17, 1.81, 13.65], [1.98, 2.63, 14.66], [2.03, 0.05, 15.08], [-0.28, 0.92, 16.09], [2.01, 4.36, 16.54], [-0.28, 5.21, 17.56], [-0.29, 2.64, 18.03], [1.97, 3.48, 19.06], [1.97, 0.9, 19.55], [-0.31, 1.76, 20.52], [1.93, 5.21, 20.98], [4.82, 3.31, 2.6], [4.86, 5.9, 3.08], [7.11, 5.06, 4.11], [4.83, 1.62, 4.56], [7.09, 0.78, 5.58], [7.09, 3.35, 6.06], [4.81, 2.51, 7.08], [4.81, 5.08, 7.56], [7.06, 4.23, 8.58], [4.8, 0.79, 8.99], [4.72, 5.9, 10.11], [7.01, 2.62, 10.55], [4.61, 1.57, 11.33], [5.43, 3.86, 12.28], [3.13, 3.5, 12.77], [4.48, 1.67, 13.74], [6.6, 2.72, 14.52], [6.55, 0.06, 15.06], [4.27, 0.9, 16.11], [6.54, 4.35, 16.53], [4.26, 5.21, 17.54], [4.26, 2.65, 18.02], [6.51, 3.48, 19.05], [6.51, 0.91, 19.53], [4.24, 1.76, 20.52], [6.47, 5.21, 20.98], [9.36, 3.31, 2.6], [9.4, 5.9, 3.08], [11.65, 5.06, 4.11], [9.37, 1.63, 4.56], [11.64, 0.77, 5.57], [11.63, 3.35, 6.05], [9.35, 2.52, 7.08], [9.34, 5.08, 7.56], [11.6, 4.24, 8.54], [9.34, 0.8, 8.99], [9.36, 5.9, 10.14], [11.66, 2.51, 10.41], [9.07, 1.6, 11.37], [10.61, 3.34, 12.32], [8.7, 4.48, 13.03], [8.9, 1.73, 13.72], [11.16, 2.62, 14.6], [11.1, 0.01, 14.99], [8.82, 0.91, 16.1], [11.08, 4.34, 16.55], [8.79, 5.21, 17.56], [8.79, 2.64, 18.03], [11.05, 3.48, 19.06], [11.05, 0.9, 19.54], [8.78, 1.75, 20.52], [11.01, 5.21, 20.98]]}, "run_times": ["search for forms and paths on the learned potential PET-MAD (143 atoms): 5,976 s on 16 vCPUs (AMD EPYC).", "r²SCAN relaxations of forms, paths and saddles in the DFT code, 23 runs (80 to 143 atoms): 113 to 663 s each on 8 vCPUs (AMD EPYC).", "search for forms and paths on the learned potential PET-MAD, 9 runs (80 to 143 atoms): 2 to 1,022 s each on 8 vCPUs (AMD EPYC, Intel Xeon).", "r²SCAN single point, with a search for lower electronic states, in the DFT code, 16 runs (143 to 144 atoms): 20 to 28 s each on one H200.", "PBEsol stresses of the perfect crystal, for its lattice, in the DFT code (3 atoms): 22 s on 16 vCPUs (AMD EPYC).", "PBEsol single point, with a search for lower electronic states, in the DFT code, 4 runs (143 to 144 atoms): 14 to 18 s each on one H200.", "RPBE stresses of the perfect crystal, for its lattice, in the DFT code (3 atoms): 25 s on 16 vCPUs (AMD EPYC).", "RPBE single point, with a search for lower electronic states, in the DFT code, 3 runs (143 atoms): 15 to 16 s each on one H200.", "RPBE single point, with a search for lower electronic states, in the DFT code, 3 runs (144 to 432 atoms): 20 to 31 s each on one H100.", "r²SCAN single point, with a search for lower electronic states, in the DFT code, 10 runs (80 to 81 atoms): 179 to 305 s each on 8 vCPUs (AMD EPYC).", "PBEsol single point, with a search for lower electronic states, in the DFT code, 4 runs (80 to 81 atoms): 87 to 138 s each on 8 vCPUs (AMD EPYC).", "RPBE single point, with a search for lower electronic states, in the DFT code, 4 runs (80 to 81 atoms): 111 to 132 s each on 8 vCPUs (AMD EPYC).", "r²SCAN relaxation (80 atoms): 51 s on 8 vCPUs (AMD EPYC).", "r²SCAN relaxation (431 atoms): 18 s on one H100.", "r²SCAN single point, with a search for lower electronic states, in the DFT code, 2 runs (431 to 432 atoms): 45 to 51 s each on one H100.", "PBEsol single point, with a search for lower electronic states, in the DFT code, 2 runs (431 to 432 atoms): 20 to 29 s each on one H100."]}